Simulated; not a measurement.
{"property": "energy of slip along a plane", "host": "GeO2", "host_structure": "rutile-type", "slip": "slip by [1 0 -1] on (1 0 1)", "series": ["The slip by [1 0 -1] on (1 0 1) in rutile-type crystals", "Slip in rutile-type GeO2"], "definition": "It's the generalised stacking-fault energy: the excess over the perfect crystal, for each unit of area, as the crystal above a plane slips on that below. Its highest value is the unstable fault energy, and isn't a dislocation's Peierls barrier. On the straight path the atoms and the cell relax only along the normal. On the free path they also relax sideways, at right angles to the vector. No atom relaxes along the vector, and the plane keeps its smallest cell, so a lower route may exist. This slip was chosen for its wide gap and short vector, and needn't be one that the crystal uses. Where the plane has unlike gaps between its layers of atoms, the curve is for one of them, which the structure shows.", "method": "r²SCAN, with plane waves and PAW, in a leaning periodic cell of 54 atoms with no vacuum, and one slip plane in its 22 Å. The learned potential PET-MAD mapped 187 shifts, up to 1.8 Å to either side of the straight path, in each of 2 gaps between atomic planes, and chose the gap. Its lowest route gave the free path's starts. The plane waves faded out smoothly about a cutoff of 540 eV, with Gaussian smearing of 0.05 eV, and energies are taken to zero width. It was relaxed on 6×5×1 k-points, and its energy is on 11×9×1. The DFT code's search for lower electronic states ran on each final structure, and included magnetic ones. HSE06, PBEsol and LDA repeated the highest points as single points on r²SCAN's structures, at 510, 510 and 510 eV. The structures were scaled by 1.004 for PBEsol and 0.995 for LDA, which brings the pure host to that functional's own volume. HSE06 took the coarser mesh, and its energies add r²SCAN's change from that to the finer one. There is no spin–orbit coupling, and no vibration or temperature. Neighbours are listed out to 2.29 Å, or to 1.22 times the nearest one's distance if that is more.", "known_errors": "The energy of slip hasn't been checked against measurements. Cells half as long again moved six curves' tops by 0.3% on average. A search on a wider grid, with about four times the points, found no lower unbroken path for any of 20 curves drawn at random.", "geometry_r2SCAN": {"vector_in_the_printed_cells_ang": [0.0, 5.263, 0.0], "its_length_ang": 5.263, "gap_between_the_atomic_planes_ang": 0.736}, "straight_path": {"highest_energy_mJ_per_m2": {"r2SCAN": 4182, "HSE06": 4305, "PBEsol": 3855, "LDA": 4201}, "agreement": "The methods agree on the sign. They span 450, or 11% of their mean size.", "its_share_of_the_vector": 0.31, "steepest_slope_r2SCAN_GPa": 50.09, "curve_r2SCAN": {"share_of_the_vector": [0.062, 0.125, 0.188, 0.25, 0.312, 0.375, 0.438, 0.5, 0.562, 0.625, 0.688, 0.75, 0.812, 0.875, 0.938], "energy_mJ_per_m2": [671, 2233, 3482, 4036, 4182, 4038, 3472, 2540, 1947, 2129, 2672, 2914, 2543, 1613, 528], "restoring_stress_GPa": [39.61, 47.75, 26.36, 9.43, 0.14, -10.1, -24.53, -27.84, -5.79, 14.54, 14.63, -1.4, -20.9, -33.61, -28.5], "expansion_along_the_normal_ang": [0.09, 0.28, 0.52, 0.68, 0.7, 0.61, 0.41, 0.2, 0.07, 0.05, 0.11, 0.16, 0.14, 0.07, 0.01], "gap_on_the_mesh_eV": [2.58, 1.31, 0.06, 0.0, 0.0, 0.1, 0.57, 1.83, 2.4, 2.45, 2.17, 1.83, 1.91, 2.33, 2.7], "largest_moment_muB": [0.0, 0.0, 0.0, 0.08, 0.09, 0.0, 0.0, 0.0, 0.0, 0.0, 0.0, 0.0, 0.0, 0.0, 0.0], "shortest_distance_across_the_plane_ang": ["Ge–O 1.69", "Ge–O 1.62", "Ge–O 1.61", "Ge–O 1.62", "Ge–O 1.63", "Ge–O 1.63", "Ge–O 1.64", "Ge–O 1.71", "Ge–O 1.87", "Ge–O 1.77", "Ge–O 1.68", "Ge–O 1.64", "Ge–O 1.63", "Ge–O 1.66", "Ge–O 1.74"]}, "at_the_highest_point_r2SCAN": {"on_the_coarser_mesh_mJ_per_m2": 4188, "nearest_inequivalent_atoms": [{"element": "O", "height_ang": -2.29, "neighbours_ang": "1 Ge at 1.820, 1 Ge at 1.903, 1 Ge at 1.935", "bader_charge_e": -1.3, "moment_muB": -0.0}, {"element": "O", "height_ang": -1.33, "neighbours_ang": "1 Ge at 1.843, 1 Ge at 1.876, 1 Ge at 1.959", "bader_charge_e": -1.29, "moment_muB": -0.0}, {"element": "Ge", "height_ang": -0.69, "neighbours_ang": "1 O at 1.626, 1 O at 1.820, 1 O at 1.843, 1 O at 1.876", "bader_charge_e": 2.41, "moment_muB": -0.0}, {"element": "O", "height_ang": 0.69, "neighbours_ang": "1 Ge at 1.626, 1 Ge at 1.907", "bader_charge_e": -1.15, "moment_muB": 0.0}, {"element": "O", "height_ang": 1.69, "neighbours_ang": "1 Ge at 1.862, 1 Ge at 1.895", "bader_charge_e": -1.22, "moment_muB": 0.09}, {"element": "Ge", "height_ang": 2.39, "neighbours_ang": "1 O at 1.862, 1 O at 1.882, 1 O at 1.895, 1 O at 1.907, 1 O at 1.914, 1 O at 1.939", "bader_charge_e": 2.59, "moment_muB": 0.0}], "cell_ang": [[4.412, 0.0, 0.0], [0.0, 5.263, 0.0], [0.0, -1.916, 22.357]], "atoms_ang": ["O 3.061 1.132 0.401", "O 3.556 3.763 0.401", "O 1.350 2.566 1.342", "O 0.855 -0.066 1.342", "Ge 0.000 3.698 2.030", "Ge 2.206 1.066 2.030", "O 3.061 4.830 2.813", "O 3.556 2.198 2.813", "O 1.350 1.001 3.755", "O 0.855 3.632 3.755", "Ge 0.000 2.133 4.441", "Ge 2.206 4.764 4.441", "O 3.061 3.265 5.229", "O 3.556 0.633 5.229", "O 1.350 4.699 6.174", "O 0.855 2.067 6.174", "Ge 0.000 0.567 6.856", "Ge 2.206 3.199 6.856", "O 3.061 1.699 7.657", "O 3.556 4.331 7.657", "O 1.350 3.133 8.617", "O 0.855 0.502 8.617", "Ge 0.000 4.265 9.262", "Ge 2.206 1.634 9.262", "O 3.061 1.779 10.637", "O 3.556 -0.853 10.637", "O 1.350 3.213 11.643", "O 0.855 0.581 11.643", "Ge 0.000 -0.918 12.340", "Ge 2.206 1.713 12.340", "O 3.061 0.214 13.089", "O 3.556 2.845 13.089", "O 1.350 1.648 14.080", "O 0.855 -0.984 14.080", "Ge 0.000 2.780 14.747", "Ge 2.206 0.148 14.747", "O 3.061 3.911 15.522", "O 3.556 1.280 15.522", "O 1.350 0.083 16.474", "O 0.855 2.714 16.474", "Ge 0.000 1.214 17.158", "Ge 2.206 -1.417 17.158", "O 3.061 2.346 17.937", "O 3.556 -0.285 17.937", "O 1.350 -1.483 18.880", "O 0.855 1.149 18.880", "Ge 0.000 -0.351 19.567", "Ge 2.206 2.281 19.567", "O 3.061 0.781 20.348", "O 3.556 3.413 20.348", "O 1.350 2.215 21.289", "O 0.855 -0.416 21.289", "Ge 0.000 3.347 21.977", "Ge 2.206 0.716 21.977"]}}, "free_path": {"highest_energy_mJ_per_m2": {"r2SCAN": 3016, "HSE06": 3013, "PBEsol": 2806, "LDA": 3047}, "agreement": "The methods agree on the sign. They span 241, or 8% of their mean size.", "its_share_of_the_vector": 0.34, "curve_r2SCAN": {"share_of_the_vector": [0.062, 0.125, 0.188, 0.25, 0.312, 0.34, 0.375, 0.438, 0.5, 0.562, 0.625, 0.688, 0.75, 0.812, 0.875, 0.938], "energy_mJ_per_m2": [478, 1457, 2483, 2834, 2983, 3016, 2827, 2077, 1312, 947, 1292, 1856, 2182, 1971, 1290, 452], "restoring_stress_GPa": [25.67, 31.89, 28.52, 2.7, 4.84, -1.71, -21.05, -23.75, -20.72, 0.91, 16.68, 15.53, 2.6, -14.97, -24.79, -23.57], "expansion_along_the_normal_ang": [0.06, 0.16, 0.26, 0.45, 0.47, 0.44, 0.27, 0.18, 0.09, 0.03, 0.02, 0.04, 0.07, 0.07, 0.03, 0.0], "move_to_the_side_ang": [0.0, 0.0, 0.01, 0.34, -0.36, -0.38, 0.0, 0.0, 0.0, 0.0, 0.0, 0.0, 0.0, 0.0, 0.0, 0.0], "gap_on_the_mesh_eV": [2.71, 2.42, 1.97, 2.0, 1.91, 1.57, 1.92, 2.37, 2.66, 2.64, 2.7, 2.6, 2.42, 2.45, 2.58, 2.74], "shortest_distance_across_the_plane_ang": ["Ge–O 1.75", "Ge–O 1.70", "Ge–O 1.68", "Ge–O 1.67", "Ge–O 1.66", "Ge–O 1.66", "Ge–O 1.70", "Ge–O 1.74", "Ge–O 1.81", "Ge–O 1.87", "Ge–O 1.77", "Ge–O 1.72", "Ge–O 1.71", "Ge–O 1.71", "Ge–O 1.74", "Ge–O 1.80"]}, "at_the_highest_point_r2SCAN": {"on_the_coarser_mesh_mJ_per_m2": 3016, "nearest_inequivalent_atoms": [{"element": "Ge", "height_ang": -0.83, "neighbours_ang": "1 O at 1.659, 1 O at 1.762, 2 O at 1.804", "bader_charge_e": 2.49}, {"element": "Ge", "height_ang": -0.33, "neighbours_ang": "1 O at 1.741, 1 O at 1.806, 1 O at 1.861, 1 O at 1.872", "bader_charge_e": 2.47}, {"element": "O", "height_ang": 0.33, "neighbours_ang": "1 Ge at 1.741, 1 Ge at 1.930", "bader_charge_e": -1.21}, {"element": "O", "height_ang": 0.59, "neighbours_ang": "1 Ge at 1.659, 1 Ge at 1.845", "bader_charge_e": -1.18}, {"element": "O", "height_ang": 1.24, "neighbours_ang": "1 Ge at 1.861, 1 Ge at 1.912, 1 Ge at 1.970", "bader_charge_e": -1.28}, {"element": "O", "height_ang": 1.33, "neighbours_ang": "1 Ge at 1.807, 1 Ge at 1.990", "bader_charge_e": -1.27}], "cell_ang": [[4.412, 0.0, 0.0], [0.0, 5.263, 0.0], [0.377, -1.771, 22.087]], "atoms_ang": ["O 2.975 1.132 0.584", "O 3.468 3.763 0.583", "O 1.265 2.566 1.520", "O 0.766 -0.066 1.519", "Ge 4.322 3.698 2.239", "Ge 2.120 1.066 2.238", "O 2.971 4.830 2.987", "O 3.471 2.198 2.994", "O 1.262 1.001 3.924", "O 0.768 3.632 3.927", "Ge 4.338 2.133 4.652", "Ge 2.107 4.764 4.644", "O 2.970 3.265 5.392", "O 3.459 0.633 5.366", "O 1.257 4.699 6.375", "O 0.767 2.067 6.332", "Ge 4.249 0.567 7.032", "Ge 2.158 3.199 7.062", "O 2.979 1.699 7.784", "O 3.453 4.331 7.853", "O 1.256 3.133 8.834", "O 0.816 0.502 8.761", "Ge 4.427 4.265 9.367", "Ge 1.678 1.634 9.873", "O 3.266 1.924 10.526", "O 3.620 -0.708 10.787", "O 1.487 3.358 11.530", "O 1.263 0.726 11.444", "Ge 0.294 -0.773 12.277", "Ge 2.536 1.858 12.311", "O 3.397 0.358 13.055", "O 3.802 2.990 13.069", "O 1.641 1.793 13.973", "O 1.154 -0.839 13.970", "Ge 0.289 2.924 14.696", "Ge 2.497 0.293 14.706", "O 3.355 -1.207 15.456", "O 3.844 1.425 15.456", "O 1.641 0.227 16.387", "O 1.146 2.859 16.382", "Ge 0.292 1.359 17.108", "Ge 2.495 -1.272 17.108", "O 3.353 2.491 17.860", "O 3.845 -0.140 17.860", "O 1.641 -1.338 18.792", "O 1.145 1.294 18.792", "Ge 0.291 -0.206 19.514", "Ge 2.495 2.426 19.514", "O 3.352 0.926 20.266", "O 3.845 3.557 20.266", "O 1.641 2.360 21.199", "O 1.145 -0.272 21.199", "Ge 0.292 3.492 21.921", "Ge 2.494 0.860 21.920"]}}, "perfect_crystal_r2SCAN": {"space_group": "P4_2/mnm (136)", "unstrained_cell_to_which_the_indices_refer": {"a_ang": 4.412, "b_ang": 4.412, "c_ang": 2.87, "alpha": 90.0, "beta": 90.0, "gamma": 90.0}, "bulk_modulus_at_fixed_shape_and_sites_GPa": 269, "unstrained_gap_eV": 2.5, "atoms": [{"element": "O", "neighbours_ang": "2 Ge at 1.877, 1 Ge at 1.910", "bader_charge_e": -1.31}, {"element": "Ge", "neighbours_ang": "4 O at 1.877, 2 O at 1.910", "bader_charge_e": 2.61}]}, "run_times": ["r²SCAN relaxation of the perfect crystal, in the DFT code (6 atoms): 18 s on 8 vCPUs (AMD EPYC).", "a search of paths of slip on the learned potential PET-MAD (30 atoms): 152 s on 16 vCPUs (Intel Xeon).", "r²SCAN single points of the perfect crystal, in the DFT code (54 atoms): 167 s on 8 vCPUs (Intel Xeon).", "r²SCAN relaxations and single points along a slip, in the DFT code, 31 runs (54 atoms): 123 to 1,367 s each on 16 vCPUs (AMD EPYC, Intel Xeon).", "HSE06 single points on r²SCAN's structures, in the DFT code (54 atoms): 2,457 s on 16 vCPUs (Intel Xeon).", "PBEsol search for the perfect crystal's volume, in the DFT code (6 atoms): 11 s on 8 vCPUs (Intel Xeon).", "PBEsol single points on r²SCAN's structures, in the DFT code (54 atoms): 434 s on 16 vCPUs (AMD EPYC).", "LDA search for the perfect crystal's volume, in the DFT code (6 atoms): 11 s on 8 vCPUs (Intel Xeon).", "LDA single points on r²SCAN's structures, in the DFT code (54 atoms): 468 s on 16 vCPUs (Intel Xeon)."]}